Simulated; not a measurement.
{"series": "The size of Mn on a site of Ga in crystals with a gap, at the charge +1", "what_changes": "the host", "about": "These values are gathered from the members' own records, and the series may have further members that aren't given here. A pair of members is compared in the methods that have both. The methods disagree on it if two put it in opposite orders, each by more than any stated margin, and it's otherwise too close to tell if one is within that margin. Signs are counted likewise. A percentage is null where the mean size is within the margin. Agreement between methods doesn't show that they're right.", "quantities": [{"quantity": "the relaxation volume with the Fermi level tied to the conduction band's edge, in Å³", "methods_and_checks": ["Plane-wave PAW DFT, from supercells' stresses, with each method on its own lattice. Against measurements, and as a share of their mean size, HSE06 missed the volumes of 12 dopants in Si, Ge, GaAs and diamond by 20% on average, the pressure shifts of 16 levels in Si, Ge, GaAs and InP by 19%, and the traceless dipoles of 6 defects in Si and diamond by 26%, with every clear sign right. Most of those levels' shifts are largely the band's own. No other host was checked, and so no oxide or nitride."], "members": [{"member": "crystalline InGaZnO4 with Ga and Zn ordered", "HSE06": 4.1, "DD-r²SCAN": 4.3, "r²SCAN": 4.0}, {"member": "wurtzite GaN", "HSE06": 5.9, "DD-r²SCAN": 6.0, "r²SCAN": 5.6}, {"member": "β-Ga2O3", "HSE06": 4.4, "DD-r²SCAN": 4.5, "r²SCAN": 4.4}], "agreement": {"margin": 0.7, "all methods": {"on_each_member's_sign": {"agree": 3, "disagree": 0}, "on_each_pair's_order": {"agree": 2, "disagree": 0, "too_close_to_tell": 1}}, "DD-r²SCAN against HSE06": {"on_each_member's_sign": {"agree": 3, "disagree": 0}, "on_each_pair's_order": {"agree": 2, "disagree": 0, "too_close_to_tell": 1}, "mean_difference": 0.133, "mean_absolute_difference_as_percent_of_the_mean_size": 2.8, "mean_absolute_difference_in_changes_between_members_as_percent_of_their_mean_size": 5.6}, "r²SCAN against HSE06": {"on_each_member's_sign": {"agree": 3, "disagree": 0}, "on_each_pair's_order": {"agree": 2, "disagree": 0, "too_close_to_tell": 1}, "mean_difference": -0.133, "mean_absolute_difference_as_percent_of_the_mean_size": 2.8, "mean_absolute_difference_in_changes_between_members_as_percent_of_their_mean_size": 16.7}}}]}